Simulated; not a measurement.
{"material": "P6₃/mmc MoTe₂(0001) on I4₁/a HfGeO₄(112)", "family": "junctions of semiconductors and insulators", "design": {"substrate": "HfGeO4", "film": "MoTe2", "fit": 1}, "method": "One abrupt interface between two stoichiometric slabs in vacuum, at 0 K, with the film strained to the substrate. Indices are on the axes of each space group's standard setting. Each crystal was relaxed beforehand in r²SCAN+rVV10 in VASP. The learned potential PET-MAD ranked its faces and endings, and with D3 chose the arrangement, and but for magnetic metals and some other magnets set the film's thinning and inner displacements and each slab's far face, which DFT holds as they are. r²SCAN+rVV10 in our DFT code (PAW, 480 eV, dipole correction) relaxed up to 6 Å on each side of the interface, and the same atoms of each slab alone, for up to three pairs of endings. The values are those of the pair with the highest work of separation less the cost of its two cuts, which is the potential's less what the bare slabs gain in DFT. Band edges are those of the unstrained bulk crystals in HSE06, plus any spin–orbit shift from r²SCAN in VASP, lined up by the atoms' potentials in each slab's middle, and followed to the interface along any field there.", "check_against_measurements": {"summary": "The valence offsets were compared with published measurements on 103 pairs, whatever face was measured, and the conduction offsets on 40, many of them derived from measured gaps. They were 0.91 and 0.93 eV off (root mean square). Half of the valence offsets were within 0.38 eV, but 19 missed by over 1 eV, and the worst by 3.9 eV. Sorted afterwards, those with a face that is said to be made neutral by a partly filled plane, or with a warning of a field, did no better than predicting no change, and those with a gap of over 6 eV were about 1.2 eV off. The work and the dipole are unchecked. About a fifth of the library was added after this comparison: most of its magnets, ordered alloys and semimetals, every crystal of over 24 atoms, and those with Pr, Nd or a noble gas.", "properties": {"valence offset": {"bar": "missed, with a mean error in a change of 0.92 eV, against a bar of 0.35 and 1.76 for predicting no change", "least_change_taken_as_resolved": "0.95 eV"}, "conduction offset": {"bar": "missed, with a mean error in a change of 0.70 eV, against a bar of 0.35 and 1.42 for predicting no change", "least_change_taken_as_resolved": "0.95 eV"}}}, "known_limit": "Our DFT code often warns that a k-mesh, which is shifted off Γ, lacks the crystal's symmetry. For 107 bulk crystals with that warning, the HSE06 gaps were within 0.1 eV of VASP's. Its effect on the slabs is untested.", "warnings": ["Nothing tests how far the two crystals would react in time, or whether this interface could be grown. Other faces, endings or oxygen contents can give very different values."], "substrate": {"formula": "HfGeO4", "space_group": "I4_1/a", "lattice_lengths_A": [4.846, 4.846, 10.453], "face": "(112)", "cells_in_the_ending": 1, "outer_planes_before_relaxing": "O, O₂ at 0.4 Å, Hf₂Ge₂O at 1.1 Å, O at 1.3 Å", "on_the_relaxed_bare_face": "each element's outermost atom lies at a depth of 0.0 Å for O, 1.0 Å for Ge and 1.0 Å for Hf", "hse06_gap_eV": 6.24, "r2scan_rvv10_gap_without_spin_orbit_coupling_eV": 5.04, "spin_orbit_coupling_included": true, "bare_ionisation_energy_eV": 8.73, "bare_electron_affinity_eV": 2.49}, "film": {"formula": "MoTe2", "space_group": "P6_3/mmc", "lattice_lengths_A": [3.546, 3.546, 14.239], "face": "(0001)", "cells_in_the_ending": 1, "outer_planes_before_relaxing": "Te, Mo at 1.8 Å", "on_the_relaxed_bare_face": "each element's outermost atom lies at a depth of 0.0 Å for Te and 1.8 Å for Mo", "note": "The lattice lengths are the unstrained crystal's, and the bare levels the strained film's.", "hse06_gap_eV": 1.21, "r2scan_rvv10_gap_without_spin_orbit_coupling_eV": 0.9, "spin_orbit_coupling_included": true, "bare_ionisation_energy_eV": 5.1, "bare_electron_affinity_eV": 3.89}, "fit": "4 cells of MoTe₂(0001) on 1 of HfGeO₄(112), with [1-100] along [11-1], in 42.8 Å² and 132 atoms; the film is strained by +1.8% and −3.4% in the plane and +0.9% along its normal", "values": {"valence_offset_eV": 2.98, "conduction_offset_eV": -2.06, "work_of_separation_J_per_m2": 0.47, "shortest_distance_across_A": 3.06, "interface_dipole_eV": -0.66, "alignment": "straddling (type I), with the lower conduction edge in MoTe₂ and the higher valence edge in MoTe₂"}, "standard_errors": {}, "definitions": {"valence_offset_eV": "The film's valence edge less the substrate's.", "conduction_offset_eV": "The film's conduction edge less the substrate's.", "work_of_separation_J_per_m2": "The energy to part the interface into two relaxed slabs, with the film still strained.", "shortest_distance_across_A": "The shortest distance between an atom of the substrate and one of the film.", "interface_dipole_eV": "How far joining raises the film's levels against the substrate's, from where a common vacuum level puts them."}, "search": ["the learned potential PET-MAD, with D3's dispersion, relaxed 32 placings, and has a work of separation of 0.53 J/m² for this one", "HfGeO₄ ends, before relaxing and in one cell of its face, in O, O₂ at 0.4 Å, Hf₂Ge₂O at 1.1 Å, O at 1.3 Å", "MoTe₂ ends, before relaxing and in one cell of its face, in Te, Mo at 1.8 Å"], "other_endings": [], "bonding": "shortest distance across 3.06 Å (Te–O, the film's atom first); contacts within 1.17 times their covalent radii and 0.7 Å of both atoms' shortest: Te–Hf 4.7 per nm² at 3.51–3.53 Å", "structure": {"cell_A": [[6.249, 0.0, 0.0], [0.0, 6.853, 0.0], [0.0, 0.0, 60.48]], "symbols": "O O O O Hf Hf Ge Ge O O O O O O O O Hf Hf Ge Ge O O O O O O O O Hf Hf Ge Ge O O O O O O O O Hf Hf Ge Ge O O O O O O O O Hf Hf Ge Ge O O O O O O O O Hf Hf Ge Ge O O O O O O O O Hf Hf Ge Ge O O O O Te Mo Te Te Mo Te Te Mo Te Te Mo Te Te Mo Te Te Mo Te Te Mo Te Te Mo Te Te Mo Te Te Mo Te Te Mo Te Te Mo Te Te Mo Te Te Mo Te Te Mo Te Te Mo Te", "substrate_atoms": 84, "positions_from_the_learned_potential_A": [[2.7, 5.78, 6.8], [2.47, 1.77, 7.24], [4.71, 3.28, 7.07], [5.19, 0.23, 7.42], [4.27, 5.14, 7.84], [1.33, 6.74, 7.91], [4.27, 1.76, 7.79], [1.38, 3.24, 7.99], [0.43, 4.76, 7.78], [0.53, 1.87, 8.65], [2.75, 3.93, 8.82], [3.03, 6.62, 9.07], [4.4, 2.03, 9.59], [4.7, 4.81, 9.95], [0.51, 6.57, 9.93], [0.87, 3.6, 10.57], [6.18, 1.69, 10.73], [3.12, 3.42, 10.79], [6.22, 5.1, 10.77], [3.1, 0.02, 10.8], [2.16, 1.51, 10.97], [2.57, 5.35, 11.52], [4.66, 0.34, 11.56], [4.88, 3.1, 11.89], [0.09, 5.47, 12.5], [0.31, 1.39, 12.84], [2.4, 3.23, 12.89], [2.76, 0.2, 13.43], [1.86, 5.14, 13.63], [4.98, -0.0, 13.63], [1.86, 1.71, 13.63], [4.98, 3.43, 13.63], [4.08, 4.94, 13.83], [4.44, 1.91, 14.38], [0.29, 3.75, 14.42], [0.51, 6.53, 14.76], [1.97, 2.04, 15.37], [2.19, 4.81, 15.71], [4.28, 6.65, 15.75], [4.64, 3.63, 16.3], [3.74, 1.71, 16.5], [0.61, 3.43, 16.5], [3.74, 5.14, 16.5], [0.61, -0.0, 16.5], [5.96, 1.51, 16.7], [0.07, 5.34, 17.24], [2.17, 0.33, 17.29], [2.38, 3.1, 17.62], [3.85, 5.47, 18.24], [4.07, 1.39, 18.57], [6.16, 3.23, 18.62], [0.27, 0.2, 19.16], [5.62, 5.14, 19.36], [2.49, -0.0, 19.36], [5.62, 1.71, 19.36], [2.49, 3.43, 19.36], [1.59, 4.94, 19.56], [1.95, 1.91, 20.11], [4.04, 3.75, 20.15], [4.26, 6.53, 20.49], [5.72, 2.04, 21.11], [5.94, 4.81, 21.45], [1.79, 6.64, 21.49], [2.2, 3.63, 22.04], [1.24, 1.72, 22.19], [4.41, 3.45, 22.25], [1.26, 5.12, 22.19], [4.39, 0.03, 22.21], [3.49, 1.54, 22.45], [3.85, 5.42, 23.07], [5.91, 0.33, 23.05], [6.2, 3.1, 23.39], [1.31, 5.37, 23.93], [1.61, 1.22, 24.19], [3.83, 3.27, 24.36], [3.96, 0.35, 25.23], [3.04, 5.24, 25.07], [0.07, 0.01, 25.12], [3.0, 1.88, 25.01], [0.09, 3.4, 25.16], [5.41, 4.92, 25.56], [5.89, 1.89, 25.91], [1.86, 3.4, 25.76], [1.66, 6.24, 26.19], [4.25, 3.43, 53.68], [3.19, 1.71, 51.88], [4.25, 3.43, 50.08], [3.15, 1.72, 46.58], [4.21, 3.43, 44.77], [3.15, 1.72, 42.96], [4.21, 3.43, 39.4], [3.15, 1.72, 37.59], [4.21, 3.43, 35.78], [3.09, 1.71, 32.28], [4.16, 3.41, 30.48], [3.1, 1.7, 28.66], [4.25, 0.0, 53.68], [3.19, 5.14, 51.88], [4.25, 0.0, 50.08], [3.15, 5.14, 46.58], [4.21, 0.0, 44.77], [3.15, 5.14, 42.96], [4.21, 0.0, 39.4], [3.15, 5.14, 37.59], [4.21, 0.0, 35.78], [3.1, 5.13, 32.28], [4.14, 6.85, 30.47], [3.11, 5.12, 28.68], [1.12, 5.14, 53.68], [0.07, 3.43, 51.88], [1.12, 5.14, 50.08], [0.02, 3.43, 46.58], [1.08, 5.14, 44.77], [0.02, 3.43, 42.96], [1.08, 5.14, 39.4], [0.02, 3.43, 37.59], [1.08, 5.14, 35.78], [6.22, 3.42, 32.27], [1.03, 5.14, 30.47], [6.22, 3.43, 28.68], [1.12, 1.71, 53.68], [0.07, 0.0, 51.88], [1.12, 1.71, 50.08], [0.02, 0.0, 46.58], [1.08, 1.72, 44.77], [0.02, 0.01, 42.96], [1.08, 1.72, 39.4], [0.02, 0.0, 37.59], [1.08, 1.72, 35.78], [6.21, 6.85, 32.27], [1.03, 1.71, 30.46], [6.2, 6.85, 28.68]], "relaxed_positions_A": [[2.7, 5.78, 6.8], [2.47, 1.77, 7.24], [4.71, 3.28, 7.07], [5.19, 0.23, 7.42], [4.27, 5.14, 7.84], [1.33, 6.74, 7.91], [4.27, 1.76, 7.79], [1.38, 3.24, 7.99], [0.43, 4.76, 7.78], [0.53, 1.87, 8.65], [2.75, 3.93, 8.82], [3.03, 6.62, 9.07], [4.4, 2.03, 9.59], [4.7, 4.81, 9.95], [0.51, 6.57, 9.93], [0.87, 3.6, 10.57], [6.18, 1.69, 10.73], [3.12, 3.42, 10.79], [6.22, 5.1, 10.77], [3.1, 0.02, 10.8], [2.16, 1.51, 10.97], [2.57, 5.35, 11.52], [4.66, 0.34, 11.56], [4.88, 3.1, 11.89], [0.09, 5.47, 12.5], [0.31, 1.39, 12.84], [2.4, 3.23, 12.89], [2.76, 0.2, 13.43], [1.86, 5.14, 13.63], [4.98, 0.0, 13.63], [1.86, 1.71, 13.63], [4.98, 3.43, 13.63], [4.08, 4.94, 13.83], [4.44, 1.91, 14.38], [0.29, 3.75, 14.42], [0.51, 6.53, 14.76], [1.97, 2.04, 15.37], [2.19, 4.81, 15.71], [4.28, 6.65, 15.75], [4.64, 3.63, 16.3], [3.74, 1.71, 16.5], [0.61, 3.43, 16.5], [3.74, 5.14, 16.5], [0.61, 0.0, 16.5], [5.96, 1.51, 16.7], [0.07, 5.34, 17.24], [2.17, 0.33, 17.29], [2.38, 3.1, 17.62], [3.85, 5.47, 18.24], [4.07, 1.39, 18.57], [6.16, 3.23, 18.62], [0.27, 0.2, 19.16], [5.62, 5.14, 19.36], [2.49, 0.0, 19.36], [5.62, 1.71, 19.36], [2.49, 3.43, 19.36], [1.59, 4.94, 19.56], [1.95, 1.91, 20.11], [4.04, 3.75, 20.15], [4.26, 6.53, 20.49], [5.72, 2.04, 21.1], [5.94, 4.81, 21.43], [1.79, 6.65, 21.48], [2.18, 3.64, 22.03], [1.24, 1.72, 22.21], [4.4, 3.44, 22.27], [1.25, 5.12, 22.2], [4.38, 0.03, 22.22], [3.49, 1.54, 22.42], [3.84, 5.42, 23.07], [5.9, 0.33, 23.04], [6.19, 3.12, 23.39], [1.31, 5.38, 23.94], [1.61, 1.24, 24.19], [3.8, 3.26, 24.37], [3.93, 0.36, 25.21], [3.03, 5.25, 25.1], [0.06, 0.02, 25.13], [2.97, 1.89, 25.09], [0.06, 3.41, 25.16], [5.39, 4.93, 25.53], [5.86, 1.89, 25.89], [1.83, 3.41, 25.76], [1.65, 6.27, 26.17], [4.22, 3.43, 53.64], [3.16, 1.71, 51.84], [4.22, 3.43, 50.04], [3.12, 1.72, 46.54], [4.18, 3.43, 44.73], [3.12, 1.72, 42.93], [4.18, 3.43, 39.36], [3.12, 1.72, 37.55], [4.18, 3.43, 35.74], [3.07, 1.71, 32.22], [4.16, 3.42, 30.43], [3.09, 1.72, 28.6], [4.22, 0.0, 53.64], [3.16, 5.14, 51.84], [4.22, 0.0, 50.04], [3.12, 5.14, 46.54], [4.18, 0.0, 44.73], [3.12, 5.14, 42.93], [4.18, 0.0, 39.36], [3.12, 5.14, 37.55], [4.18, 0.0, 35.74], [3.09, 5.14, 32.23], [4.13, 6.86, 30.42], [3.11, 5.12, 28.62], [1.1, 5.14, 53.64], [0.04, 3.43, 51.84], [1.1, 5.14, 50.04], [-0.0, 3.43, 46.54], [1.06, 5.14, 44.73], [-0.0, 3.43, 42.93], [1.06, 5.14, 39.36], [-0.0, 3.43, 37.55], [1.06, 5.14, 35.74], [6.22, 3.43, 32.22], [1.03, 5.15, 30.42], [6.21, 3.45, 28.63], [1.1, 1.71, 53.64], [0.04, 0.0, 51.84], [1.1, 1.72, 50.04], [-0.0, 0.0, 46.54], [1.06, 1.72, 44.73], [-0.0, 0.01, 42.93], [1.06, 1.72, 39.36], [-0.0, 0.0, 37.55], [1.06, 1.72, 35.74], [6.2, 6.87, 32.21], [1.02, 1.73, 30.4], [6.18, 6.85, 28.64]], "largest_force_eV_per_A": 0.074}, "run_times": ["structure search with the learned potential PET-MAD and D3 (132 atoms): 271 s on 16 vCPUs (AMD EPYC).", "r²SCAN+rVV10 potentials and edges of a bulk crystal in our DFT code, 2 runs (6 to 12 atoms): 4 to 6 s each on 16 vCPUs (AMD EPYC).", "HSE06 band edges of a bulk crystal in our DFT code, 2 runs (6 to 12 atoms): 11 to 31 s each on 16 vCPUs (AMD EPYC, Intel Xeon).", "r²SCAN+rVV10 relaxation of a slab in our DFT code, 3 runs (48 to 132 atoms): 48 to 1,310 s each on 16 vCPUs (AMD EPYC, Intel Xeon).", "r²SCAN+rVV10 single point of a slab in our DFT code, 3 runs (48 to 132 atoms): 53 to 327 s each on 16 vCPUs (AMD EPYC, Intel Xeon)."]}